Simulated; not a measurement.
{"material": "Pnma Ru₂Si(001) on I4/mmm Th₂N₂Te(102)", "family": "metals on semiconductors and insulators", "design": {"substrate": "Th2N2Te", "film": "Ru2Si", "fit": 1}, "method": "One abrupt interface between two stoichiometric slabs in vacuum, at 0 K, with the film strained to the substrate. Indices are on the axes of each space group's standard setting. Each crystal was relaxed beforehand in r²SCAN+rVV10 in VASP. The learned potential PET-MAD ranked its faces and endings, and with D3 chose the arrangement, and but for magnetic metals and some other magnets set the film's thinning and inner displacements and each slab's far face, which DFT holds as they are. r²SCAN+rVV10 in our DFT code (PAW, 480 eV, dipole correction) relaxed up to 6 Å on each side of the interface, and the same atoms of each slab alone, for up to three pairs of endings. The values are those of the pair with the highest work of separation less the cost of its two cuts, which is the potential's less what the bare slabs gain in DFT. Band edges are those of the unstrained bulk crystals in HSE06, plus any spin–orbit shift from r²SCAN in VASP, lined up by the atoms' potentials in each slab's middle, and followed to the interface along any field there.", "check_against_measurements": {"summary": "The barriers were compared with published measurements on 249 pairs, whatever face was measured and with a pair's two barriers related by its measured gap, and were 0.45 eV off for electrons and 0.53 for holes (root mean square), with the largest misses on wide gaps. Their differences between two substrates under one metal beat predicting none, though for electrons only narrowly without the gaps of over 5 eV, but those between two metals on one substrate didn't: they were 0.44 eV off against 0.38, though 70% of those measured at 0.2 eV or more had the right sign. The works were compared with those of 62 pairs, mostly from liquid drops on ceramics or glass and then raised by 28% (the median by which the solid metals' calculated surface energies exceed their liquids' measured surface tensions), and were 0.76 J/m² too high on average, most of all on nitrides, SiC and diamond, and their differences were worse than predicting none (1.04 against 0.54 J/m²). The dipole is unchecked. Where two metals' barriers were calculated to differ by 0.65 eV or more, the measured difference was typically a third of that, so a ranking of metals is the calculation's, and may not hold in real contacts. The 25 electron barriers that were calculated at 0.6 eV or less, with 1.5 eV or more for holes, were 0.5 eV too low on average. About a fifth of the library was added after this comparison: most of its magnets, ordered alloys and semimetals, every crystal of over 24 atoms, and those with Pr, Nd or a noble gas. Eleven electron barriers with those metals, seven of them Cr's, were then 0.77 eV off, or 0.43 without Cr on BN, which was 2.2 eV too low. Three more were stopped unfinished.", "properties": {"electron barrier": {"bar": "missed, with an error in a change of substrate of 0.63 eV, against a bar of 0.40 and 1.31 for predicting no change", "least_change_taken_as_resolved": "0.65 eV"}, "hole barrier": {"bar": "missed, with an error in a change of substrate of 0.80 eV, against a bar of 0.40 and 1.71 for predicting no change", "least_change_taken_as_resolved": "0.8 eV"}}, "failed": {"a barrier's change between two metals on one substrate": "an error of 0.44 eV, against a bar of 0.40 and 0.38 for predicting no change", "work of separation": "an error in a change of 1.04 J/m², against a bar of 0.45 and 0.54 for predicting no change"}}, "known_limit": "Against measurements of liquid metals on crystals with a gap, this method's works of separation did worse than predicting no change. They are those of ideal, clean faces, and can be many times the measured ones, above all on diamond, SiC and nitrides. Our DFT code often warns that a k-mesh, which is shifted off Γ, lacks the crystal's symmetry. For 107 bulk crystals with that warning, the HSE06 gaps were within 0.1 eV of VASP's. Its effect on the slabs is untested.", "warnings": ["Nothing tests how far the two crystals would react in time, or whether this interface could be grown. Other faces, endings or oxygen contents can give very different values."], "caution": "Some of these results are doubtful; see the notes after them.", "substrate": {"formula": "Th2N2Te", "space_group": "I4/mmm", "lattice_lengths_A": [4.096, 4.096, 13.086], "face": "(102)", "cells_in_the_ending": 1, "outer_planes_before_relaxing": "Th, N₂Te at 0.6 Å, Th at 1.2 Å, Th at 1.7 Å", "on_the_relaxed_bare_face": "each element's outermost atom lies at a depth of 0.0 Å for Th, 0.4 Å for N and 0.5 Å for Te", "hse06_gap_eV": 2.05, "r2scan_rvv10_gap_without_spin_orbit_coupling_eV": 1.98, "spin_orbit_coupling_included": true, "bare_ionisation_energy_eV": 3.8, "bare_electron_affinity_eV": 1.75}, "film": {"formula": "Ru2Si", "space_group": "Pnma", "lattice_lengths_A": [5.26, 4.004, 7.383], "face": "(001)", "cells_in_the_ending": 1, "outer_planes_before_relaxing": "RuSi, Ru at 1.1 Å, Ru at 1.6 Å, RuSi at 2.6 Å", "on_the_relaxed_bare_face": "each element's outermost atom lies at a depth of 0.0 Å for Ru and 0.1 Å for Si", "note": "The lattice lengths are the unstrained crystal's, and the bare levels the strained film's.", "bare_work_function_eV": 4.74}, "fit": "3 cells of Ru₂Si(001) on 1 of Th₂N₂Te(102), with [010] along [010], in 63.2 Å² and 127 atoms; the film is strained by +2.3% and −2.2% in the plane and +0.0% along its normal", "values": {"electron_barrier_eV": 0.77, "hole_barrier_eV": 1.27, "work_of_separation_J_per_m2": 1.68, "shortest_distance_across_A": 1.77, "interface_dipole_eV": 2.22}, "standard_errors": {}, "definitions": {"electron_barrier_eV": "The substrate's conduction edge less the Fermi level.", "hole_barrier_eV": "The Fermi level less the substrate's valence edge.", "work_of_separation_J_per_m2": "The energy to part the interface into two relaxed slabs, with the film still strained.", "shortest_distance_across_A": "The shortest distance between an atom of the substrate and one of the film.", "interface_dipole_eV": "How far joining raises the film's levels against the substrate's, from where a common vacuum level puts them."}, "search": ["the learned potential PET-MAD, with D3's dispersion, relaxed 32 placings, and has a work of separation of 1.94 J/m² for this one", "Th₂N₂Te ends, before relaxing and in one cell of its face, in Th, N₂Te at 0.6 Å, Th at 1.2 Å, Th at 1.7 Å", "Ru₂Si ends, before relaxing and in one cell of its face, in RuSi, Ru at 1.1 Å, Ru at 1.6 Å, RuSi at 2.6 Å"], "other_endings": [], "bonding": "shortest distance across 1.77 Å (Si–N, the film's atom first); contacts within 1.17 times their covalent radii and 0.7 Å of both atoms' shortest: Si–N 1.6 per nm² at 1.77 Å, Ru–N 1.6 per nm² at 2.01 Å, Ru–Te 4.7 per nm² at 2.66–2.84 Å, Ru–Th 6.3 per nm² at 2.75–3.71 Å, Si–Th 4.7 per nm² at 3.20–3.61 Å", "structure": {"cell_A": [[4.096, 0.0, 0.0], [0.0, 15.439, 0.0], [0.0, 0.0, 46.08]], "symbols": "Th N N Te Th Th N N Te Th Th N N Te Th Th N N Te Th Th N N Te Th Th N N Te Th Th N N Te Th Th N N Te Th Th N N Te Th Th N N Te Th Th N N Te Th Ru Si Ru Ru Si Ru Ru Si Ru Ru Si Ru Ru Si Ru Ru Si Ru Ru Si Ru Ru Si Ru Ru Si Ru Ru Si Ru Ru Si Ru Ru Si Ru Ru Si Ru Ru Si Ru Ru Si Ru Ru Si Ru Ru Si Ru Ru Si Ru Ru Si Ru Ru Si Ru Ru Si Ru Ru Si Ru Ru Si Ru Ru Si Ru", "substrate_atoms": 55, "positions_from_the_learned_potential_A": [[2.05, 13.4, 6.59], [4.09, 6.87, 7.1], [4.09, 14.29, 6.91], [0.01, 10.72, 7.05], [2.04, 7.75, 7.62], [4.09, 4.82, 8.27], [2.05, 13.56, 8.75], [2.04, 5.8, 8.81], [2.05, 2.02, 8.79], [4.09, 14.58, 9.25], [2.04, 11.52, 9.96], [4.1, 4.81, 10.53], [4.1, 12.55, 10.51], [0.01, 8.65, 10.49], [2.04, 5.76, 11.17], [4.09, 2.73, 11.66], [2.05, 11.47, 12.24], [2.05, 3.75, 12.24], [2.05, 15.33, 12.24], [0.0, 12.43, 12.85], [2.05, 9.41, 13.37], [0.0, 2.66, 13.98], [0.0, 10.38, 13.98], [4.1, 6.52, 13.98], [2.05, 3.63, 14.58], [0.0, 0.61, 15.11], [2.05, 9.29, 15.72], [2.05, 1.57, 15.72], [2.05, 13.15, 15.72], [4.1, 10.26, 16.32], [2.05, 7.24, 16.85], [4.1, 0.49, 17.45], [4.1, 8.21, 17.45], [0.0, 4.35, 17.45], [2.05, 1.45, 18.06], [0.0, 13.87, 18.58], [2.05, 7.12, 19.19], [2.05, 14.84, 19.19], [2.05, 10.98, 19.19], [4.09, 8.12, 19.73], [2.04, 5.16, 20.48], [0.0, 13.71, 20.91], [4.1, 6.23, 21.03], [0.01, 2.32, 20.9], [2.05, 14.77, 21.44], [0.0, 11.77, 22.26], [2.05, 5.12, 22.78], [2.05, 12.75, 22.66], [2.06, 8.96, 23.85], [4.1, 6.13, 23.4], [2.05, 3.1, 24.01], [0.01, 12.12, 24.63], [4.1, 3.99, 24.27], [0.01, 0.34, 23.89], [2.05, 13.26, 24.92], [2.05, 6.56, 39.49], [2.05, 9.03, 39.43], [0.01, 5.48, 38.77], [0.0, 8.15, 38.3], [2.05, 7.07, 37.24], [2.05, 9.73, 37.1], [0.0, 6.3, 36.21], [0.01, 9.01, 35.95], [2.05, 7.95, 35.03], [2.05, 10.52, 34.51], [0.01, 6.48, 33.66], [0.0, 8.89, 33.45], [2.05, 7.18, 32.45], [2.05, 9.59, 32.23], [0.0, 5.55, 31.38], [0.0, 8.15, 30.79], [2.05, 7.09, 29.92], [2.05, 9.73, 29.68], [0.01, 6.29, 28.78], [0.01, 9.08, 28.33], [2.05, 7.95, 27.57], [2.05, 10.48, 27.04], [0.01, 6.79, 26.49], [0.01, 8.94, 25.74], [2.05, 1.41, 39.49], [2.05, 3.88, 39.43], [0.01, 0.34, 38.77], [0.0, 3.01, 38.3], [2.05, 1.92, 37.24], [2.05, 4.59, 37.1], [0.0, 1.16, 36.21], [0.01, 3.87, 35.95], [2.05, 2.8, 35.03], [2.05, 5.37, 34.51], [0.01, 1.34, 33.66], [0.0, 3.75, 33.45], [2.05, 2.03, 32.45], [2.05, 4.44, 32.23], [0.0, 0.41, 31.38], [0.0, 2.99, 30.89], [2.05, 1.93, 29.99], [2.05, 4.66, 29.73], [0.0, 1.18, 28.87], [0.01, 3.86, 28.72], [2.05, 2.85, 27.65], [2.05, 5.46, 27.1], [0.0, 1.96, 26.66], [0.01, 4.3, 26.27], [2.05, 11.7, 39.49], [2.05, 14.18, 39.43], [0.01, 10.63, 38.77], [0.0, 13.3, 38.3], [2.05, 12.22, 37.24], [2.05, 14.88, 37.1], [0.0, 11.45, 36.21], [0.01, 14.16, 35.95], [2.05, 13.09, 35.03], [2.05, 0.22, 34.51], [0.01, 11.63, 33.66], [0.0, 14.04, 33.45], [2.05, 12.33, 32.45], [2.05, 14.73, 32.23], [0.0, 10.7, 31.38], [0.0, 13.25, 30.86], [2.05, 12.13, 29.97], [2.05, 14.94, 29.77], [0.0, 11.48, 28.71], [0.01, 14.08, 28.66], [2.05, 13.11, 27.68], [2.05, 0.39, 27.28], [0.01, 11.33, 26.21], [4.1, 15.0, 26.44]], "relaxed_positions_A": [[2.05, 13.4, 6.59], [4.09, 6.87, 7.1], [4.09, 14.29, 6.91], [0.01, 10.72, 7.05], [2.04, 7.75, 7.62], [4.09, 4.82, 8.27], [2.05, 13.56, 8.75], [2.04, 5.8, 8.81], [2.05, 2.02, 8.79], [4.09, 14.58, 9.25], [2.04, 11.52, 9.96], [4.1, 4.81, 10.53], [4.1, 12.55, 10.51], [0.01, 8.65, 10.49], [2.04, 5.76, 11.17], [4.09, 2.73, 11.66], [2.05, 11.47, 12.24], [2.05, 3.75, 12.24], [2.05, 15.33, 12.24], [0.0, 12.43, 12.85], [2.05, 9.41, 13.37], [0.0, 2.66, 13.98], [0.0, 10.38, 13.98], [4.1, 6.52, 13.98], [2.05, 3.63, 14.58], [0.0, 0.61, 15.11], [2.05, 9.29, 15.72], [2.05, 1.57, 15.72], [2.05, 13.15, 15.72], [4.1, 10.26, 16.32], [2.05, 7.24, 16.85], [4.1, 0.49, 17.45], [4.1, 8.21, 17.45], [0.0, 4.35, 17.45], [2.05, 1.45, 18.06], [0.0, 13.87, 18.58], [2.05, 7.12, 19.19], [2.05, 14.84, 19.19], [2.05, 10.98, 19.19], [4.1, 8.13, 19.74], [2.05, 5.14, 20.46], [0.0, 13.69, 20.91], [4.1, 6.21, 21.02], [0.0, 2.31, 20.88], [2.05, 14.73, 21.46], [0.0, 11.76, 22.32], [2.05, 5.12, 22.78], [2.05, 12.73, 22.69], [2.05, 8.99, 23.92], [4.1, 6.14, 23.41], [2.05, 3.1, 23.97], [0.0, 12.1, 24.68], [4.1, 4.01, 24.31], [0.0, 0.3, 23.92], [2.05, 13.3, 24.97], [2.05, 6.55, 39.57], [2.05, 9.03, 39.51], [0.0, 5.48, 38.85], [0.0, 8.15, 38.38], [2.05, 7.07, 37.32], [2.05, 9.73, 37.18], [0.0, 6.3, 36.29], [0.0, 9.01, 36.03], [2.05, 7.94, 35.11], [2.05, 10.51, 34.59], [0.0, 6.48, 33.74], [-0.0, 8.89, 33.53], [2.05, 7.18, 32.53], [2.05, 9.58, 32.31], [0.0, 5.55, 31.46], [0.0, 8.12, 30.88], [2.05, 7.09, 30.01], [2.05, 9.76, 29.73], [0.0, 6.28, 28.85], [0.0, 9.05, 28.51], [2.05, 7.95, 27.68], [2.05, 10.44, 27.09], [0.0, 6.77, 26.54], [0.0, 8.95, 25.89], [2.05, 1.41, 39.57], [2.05, 3.88, 39.51], [0.0, 0.33, 38.85], [0.0, 3.0, 38.38], [2.05, 1.92, 37.32], [2.05, 4.58, 37.18], [0.0, 1.15, 36.29], [0.0, 3.86, 36.03], [2.05, 2.8, 35.11], [2.05, 5.37, 34.59], [0.0, 1.33, 33.74], [-0.0, 3.74, 33.53], [2.05, 2.03, 32.53], [2.05, 4.44, 32.31], [0.0, 0.4, 31.46], [0.0, 2.98, 30.99], [2.05, 1.96, 30.05], [2.05, 4.64, 29.79], [0.0, 1.21, 28.96], [0.0, 3.83, 28.77], [2.05, 2.84, 27.68], [2.05, 5.46, 27.27], [0.0, 1.96, 26.72], [0.0, 4.33, 26.3], [2.05, 11.7, 39.57], [2.05, 14.17, 39.51], [0.0, 10.63, 38.85], [0.0, 13.3, 38.38], [2.05, 12.21, 37.32], [2.05, 14.87, 37.18], [0.0, 11.45, 36.29], [0.0, 14.16, 36.03], [2.05, 13.09, 35.11], [2.05, 0.22, 34.59], [0.0, 11.63, 33.74], [-0.0, 14.03, 33.53], [2.05, 12.32, 32.53], [2.05, 14.73, 32.31], [0.0, 10.7, 31.46], [0.0, 13.24, 30.93], [2.05, 12.18, 30.02], [2.05, 14.94, 29.82], [0.0, 11.49, 28.79], [0.0, 14.09, 28.7], [2.05, 13.09, 27.71], [2.05, 0.35, 27.42], [0.0, 11.38, 26.29], [4.1, 15.05, 26.48]], "largest_force_eV_per_A": 0.091}, "notes_on_the_results": {"warnings": ["The joined cell has rearranged, moving an atom of Te in Th₂N₂Te by 1.3 Å, and another search could end elsewhere."]}, "run_times": ["structure search with the learned potential PET-MAD and D3 (127 atoms): 161 s on 16 vCPUs (Intel Xeon).", "r²SCAN+rVV10 potentials and edges of a bulk crystal in our DFT code (5 atoms): 4 s on 16 vCPUs (AMD EPYC).", "HSE06 band edges of a bulk crystal in our DFT code (5 atoms): 9 s on 16 vCPUs (AMD EPYC).", "r²SCAN+rVV10 relaxation of a slab in our DFT code, 3 runs (55 to 127 atoms): 106 to 770 s each on 16 vCPUs (AMD EPYC, Intel Xeon).", "r²SCAN+rVV10 single point of a slab in our DFT code, 3 runs (55 to 127 atoms): 65 to 296 s each on 16 vCPUs (AMD EPYC, Intel Xeon)."]}